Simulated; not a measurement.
{"formula": "SiAs", "space_group": "Cmc2_1", "property": "Bader charges", "method": {"name": "r²SCAN+rVV10, with Bader's analysis of the density", "program": "our DFT code", "known_error": "In our tests on over 100 crystals, our DFT code's and VASP's mean charges of an element differed by 0.01 e in the median, and by about 0.3 e at most, in perchlorates, where our DFT code's match a calculation with all the electrons."}, "notes": ["Sites are numbered by element in the order of the structure's list, and are given only where an element's atoms differ by 0.05 e or more.", "A Bader charge is not an oxidation state: in a salt it's usually smaller, and in an alloy it also counts how the atoms share the space.", "Our own script averages the atoms' charges, and gives any maximum of the density on a bond between two like atoms of a non-metal or metalloid to those atoms.", "The remaining notes are on the crystal's structure and ground state.", "The gap in r²SCAN+rVV10 is typically 20 to 30% too narrow, by our tests."], "structure": {"cell": {"a": 3.664, "b": 21.223, "c": 14.201}, "sites": [["Si", "4a", 0, 0.0619, 0], ["Si", "4a", 0, 0.1684, 0.0415], ["Si", "4a", 0, 0.2037, 0.6096], ["Si", "4a", 0, 0.2062, 0.4454], ["Si", "4a", 0, 0.434, 0.9318], ["Si", "4a", 0, 0.4365, 0.0961], ["As", "4a", 0, 0.0011, 0.1432], ["As", "4a", 0, 0.1134, 0.3521], ["As", "4a", 0, 0.2293, 0.8984], ["As", "4a", 0, 0.3129, 0.6458], ["As", "4a", 0, 0.3437, 0.1893], ["As", "4a", 0, 0.4569, 0.3956]], "relaxed_in": "r²SCAN+rVV10", "starting_structure": "a guess, made by putting other elements into another crystal's structure, and relaxing or resizing it with learned potentials"}, "values": {"mean_charges_e": {"Si": 0.83, "As": -0.83}, "charges_of_unlike_sites_e": {"Si1": 0.76, "Si2": 0.77, "Si3": 0.86, "Si4": 0.87, "Si5": 0.87, "Si6": 0.86}, "mean_basin_volumes_Å3": {"Si": 15.1, "As": 30.9}}, "ground_state": {"method": "r²SCAN+rVV10", "program": "our DFT code", "energy_above_hull_meV_per_atom": 0, "magnetic_order": "none"}, "run_times": {"this_property": ["Our DFT code, r²SCAN+rVV10 single point with Bader charges (24 atoms, 80 k-points): 32 s on 16 vCPUs (AMD EPYC)."]}}